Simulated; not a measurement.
{"capacitor": "A film of polar (Pca2₁) Hf₀.₅Zr₀.₅O₂ (111), 6 cation planes thick, at the polar bulk's lattice, between Pt(111) electrodes, polarised upwards, with one O vacancy just above cation plane 4 (by its place in the cubic fluorite), on a site that is fourfold in the bulk", "model": "It's a periodic stack at 0 K, which starts as one domain with abrupt, coherent interfaces, though the search may move their outermost anions. One slab of the electrode joins the film's top to the next image's bottom, which shorts the capacitor. The cell's area is 45.3 Å², each plane has 4 of the film's cations, and the electrodes are strained onto it. The alloy is one ordered arrangement, with the same composition in every layer, so its gap can differ from a random alloy's. Unless a change is named, the film starts stoichiometric, with each face ending in a whole plane of O, one for each outermost cation. Its polar axis is at about 55° to its normal. Polarisation is counted from the cubic fluorite's, with every O kept between its two planes of cations.", "method": "Plane-wave PAW DFT in VASP 6.6.1 at 520 eV, with 4 irreducible k-points, Gaussian smearing of 0.15 eV and no spin. For each face the learned potential PET-MAD proposed structures, from a basin-hopping search of the registry and the outermost atoms' places, at one orientation of the electrode. Where it found several low ones, they were ranked by three DFT steps each, in a film of 4 cation planes whose middle was held as in the bulk. The whole stack's atoms and its third cell vector were then relaxed in r²SCAN+rVV10, with PET-MAD proposing the steps. Every other method is a single point on that structure. In that relaxed stack PET-MAD tried 2 anions to take. After three DFT steps its best starts had 0.00 eV, 0.02 eV and 0.12 eV (from the unrelaxed site) over the one that was relaxed in r²SCAN+rVV10, as a neutral cell. The defect repeats every 45 Å² (2.2×10¹⁴ cm⁻²), with its nearest image 7.1 Å away. A defect can trade electrons with the electrodes, and a charged one is then a sheet of charge, which can cost more than a dilute one would. The O goes to O₂ at 0 K, with no zero-point energy or correction of the molecule's binding. Where atoms took each other's sites, the defect is given where it ended. The emptied site is carried with the cation planes beside it. The bands' shifts are those of the electrostatic potential at the cations. A barrier is the distance from the Fermi level to the film's band edge, extrapolated to its outermost cations along the straight line of the electrostatic potential at its middle's atoms, whose slope is the field. In a polar (001) fluorite that line is fitted with a tail from each face, which falls to 31% a plane, so its field is the one that the middle would have without the faces' distortions. r²SCAN+rVV10's edges are those of a crystal that repeats the film's middle, on a Γ-centred mesh and without spin–orbit coupling. A layer's offset is null where it lacks a fifth or more of the bulk's anions.", "known_errors": "These energies have no measured values to be checked against. Faces of nearly the same energy can have very different barriers, and the search can miss a lower one. Between HfO₂, Hf₀.₅Zr₀.₅O₂ and ZrO₂ on one electrode, beyond the usual shift between those films, 30% of the barriers differed by over 0.25 eV (14% of their mean), and the worst by 2.5 eV, which can reverse the change on switching. So such a difference may come from the face that was found, and not from the film or electrode.", "numerical_checks": "The relaxation took 16 DFT points, and left a largest force of 0.023 eV/Å. A single point with spin ended with no moment over 0.05 µB.", "doubts": ["Some of these results are doubtful; see the notes after them."], "the_film's_bulk": {"lattice": "stress-free", "atoms_in_its_cell": 12, "that_cell's_r²SCAN+rVV10_edges_A": [5.245, 5.035, 5.057], "angles_deg": [90.0, 90.0, 90.0], "gaps_eV": {"r²SCAN+rVV10": 4.59, "PBEsol": 4.03, "LDA": 3.97, "RPBE": 4.14, "TASK": 5.33, "HSE06": 5.75}, "the_polar_phase's_r²SCAN+rVV10_polarisation_across_the_film_uC_per_cm2": 31.9, "its_PBEsol_optical_permittivity": 5.31}, "the_electrodes": {"crystal": "fcc Pt", "face": "Pt(111)", "r²SCAN+rVV10_bulk_a_b_c_A": [3.935, 3.935, 3.935], "principal_strains_to_fit_the_film_percent": [-0.5, -3.1], "atomic_planes": 5, "atoms_in_its_first_plane": {"Pt": 7}}, "energy_to_make_it_eV": {"r²SCAN+rVV10": 6.13, "PBEsol": 5.69, "LDA": 6.17, "RPBE": 5.12, "the_methods_agree_in_sign": "yes", "PBEsol_on_a_finer_k-mesh": 5.71}, "without_the_defect": {"outcome": "It stays polar, with 100% of the bulk's polarisation across its middle.", "r²SCAN+rVV10_barriers_at_the_bottom_and_top_eV": {"for_electrons": [2.4, 2.41], "for_holes": [2.19, 2.18]}, "r²SCAN+rVV10_upward_field_MV_per_cm": 0.1}, "r²SCAN+rVV10_surroundings": {"the_emptied_site": {"height_above_the_bottom_cation_plane_A": 9.8, "its_nearest_atoms_before_A": "Zr 2.13; Zr 2.16; Hf 2.22; Hf 2.22; O 2.53; O 2.53; O 2.54; O 2.63", "and_after_A": "O 2.25; Zr 2.31; O 2.32; Hf 2.36; Hf 2.37; O 2.38; O 2.44; Zr 2.45"}, "electrons_that_the_electrode's_own_atoms_gain_at_the_bottom_and_top_by_Bader": [0.3, 0.53], "cation_planes_from_the_bottom": {"height_A": [0.0, 2.95, 5.91, 8.87, 11.94, 14.83], "cations'_offset_above_their_layer's_anions_A": [0.03, 0.09, 0.1, 0.1, 0.34, 0.4], "that_offset_in_the_bulk_A": [0.17, 0.17, 0.17, 0.17, 0.17, 0.17], "states_at_the_Fermi_level_per_eV_and_cation": [0.035, 0.0023, 0.00023, 0.00059, 0.0038, 0.057], "cations'_mean_Bader_charge_e": [2.62, 2.67, 2.67, 2.64, 2.65, 2.54], "that_offset_without_the_defect_A": [0.13, 0.17, 0.17, 0.17, 0.17, 0.23], "the_defect's_shift_of_the_bands_against_the_Fermi_level_eV": [-0.34, -0.63, -1.04, -0.95, -0.79, -0.32]}}, "r²SCAN+rVV10_structure": {"formula": "O47Hf12Zr12Pt35", "cell_A": [[-3.486, 6.227, 0.0], [-7.27, 0.0, 0.0], [-2.278, -2.659, 30.071]], "only_these_atoms_are_printed": "those within 4.5 Å of the defect", "the_emptied_site_x_y_z_A": [-9.08, 5.08, 9.8], "atoms_x_y_z_A": "Hf -5.56 0.79 6.08; O -3.59 5.79 6.51; O -3.59 0.61 6.89; O -8.01 4.26 7.84; O -1.26 1.26 7.93; O -3.33 3.90 8.26; O -5.69 0.59 8.37; O -5.56 4.92 8.59; Hf -3.73 5.90 8.69; Zr -7.21 5.98 8.78; Zr -5.23 2.84 8.98; Hf -1.71 2.85 9.01; O -3.50 1.71 9.48; O -7.05 2.63 9.83; O -0.76 0.16 10.55; O -4.68 3.49 10.85; O -7.04 5.83 10.91; O -1.93 3.14 11.07; O -5.58 0.87 11.61; Hf -3.65 1.79 11.69; Zr -7.36 1.86 11.84; Hf -5.26 5.10 12.01; Zr -8.71 5.01 12.22; O -6.89 3.83 12.45; O -3.36 5.01 12.68; O -7.83 5.86 13.81"}, "notes_on_the_results": {"doubts": ["In this stack, the bottom electrode's planes 1 and 2, counted from the film, slid over the next by up to 0.8 Å, out of its crystal's stacking.", "In this stack, the top electrode's planes 1 and 2, counted from the film, slid over the next by up to 0.8 Å, out of its crystal's stacking.", "In the capacitor that it's compared with, the bottom electrode's planes 1 and 2, counted from the film, slid over the next by up to 0.7 Å, out of its crystal's stacking.", "In the capacitor that it's compared with, the top electrode's planes 1 and 2, counted from the film, slid over the next by up to 0.7 Å, out of its crystal's stacking.", "Atoms of the film over 6 Å from the defect moved by up to 0.4 Å, so the energy includes a change in the film itself."]}, "run_times": ["r²SCAN+rVV10 relaxation of the film's bulk crystal in VASP (12 atoms): 830 s on 32 vCPUs (AMD EPYC).", "r²SCAN+rVV10, PBEsol, LDA, RPBE, TASK band edges of the film's bulk crystal in VASP (12 atoms): 117 s on 32 vCPUs (AMD EPYC).", "HSE06 band edges of the film's bulk crystal in VASP (12 atoms): 3,415 s on 32 vCPUs (AMD EPYC).", "r²SCAN+rVV10 Berry phases and PBEsol optical permittivity of the film's bulk crystal in VASP (12 atoms): 938 s on 32 vCPUs (AMD EPYC).", "r²SCAN+rVV10 relaxation of an electrode's bulk crystal in VASP (4 atoms): 309 s on 16 vCPUs (AMD EPYC).", "r²SCAN+rVV10 relaxation and single points of a molecule in VASP (2 atoms): 313 s on 16 vCPUs (AMD EPYC).", "search for an interface's structure with the learned potential PET-MAD, 2 runs (71 atoms): 346 to 408 s each on 32 vCPUs (AMD EPYC, Intel Xeon).", "first relaxation of a capacitor with the learned potential PET-MAD, 4 runs (83 to 107 atoms): 16 to 18 s each on 8 vCPUs (AMD EPYC).", "r²SCAN+rVV10 relaxation of a capacitor in VASP, with steps from PET-MAD, 9 runs (83 to 107 atoms): 1,013 to 4,735 s each on 32 vCPUs (AMD EPYC, Intel Xeon).", "search for a defect's site with the learned potential PET-MAD (107 atoms): 98 s on 32 vCPUs (AMD EPYC).", "r²SCAN+rVV10 single point of a capacitor in VASP, with Bader charges by critic2, 2 runs (106 to 107 atoms): 837 to 873 s each on 32 vCPUs (AMD EPYC).", "PBEsol, LDA, RPBE single points of a capacitor in VASP, 2 runs (106 to 107 atoms): 640 to 1,374 s each on 32 vCPUs (AMD EPYC).", "PBEsol single point of a capacitor in VASP, 2 runs (106 to 107 atoms): 1,049 to 1,279 s each on 32 vCPUs (AMD EPYC, Intel Xeon).", "r²SCAN+rVV10 single point of a capacitor with spin in VASP, 2 runs (106 to 107 atoms): 2,291 to 2,497 s each on 32 vCPUs (AMD EPYC).", "TASK single point of a capacitor in VASP (107 atoms): 1,055 s on 32 vCPUs (AMD EPYC).", "r²SCAN+rVV10 band edges and Berry phase of a crystal that repeats the film's middle in VASP (12 atoms): 81 s on 32 vCPUs (AMD EPYC)."]}